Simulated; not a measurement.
{"material": "Cmcm TiSi₂(010) on F-43m VFeSb(100)", "family": "metals on semiconductors and insulators", "design": {"substrate": "VFeSb", "film": "TiSi2 Cmcm", "fit": 1}, "method": "One abrupt interface between two stoichiometric slabs in vacuum, at 0 K, with the film strained to the substrate. Indices are on the axes of each space group's standard setting. Each crystal was relaxed beforehand in r²SCAN+rVV10 in VASP. The learned potential PET-MAD ranked its faces and endings, and with D3 chose the arrangement, and but for magnetic metals and some other magnets set the film's thinning and inner displacements and each slab's far face, which DFT holds as they are. r²SCAN+rVV10 in our DFT code (PAW, 480 eV, dipole correction) relaxed up to 6 Å on each side of the interface, and the same atoms of each slab alone, for up to three pairs of endings. The values are those of the pair with the highest work of separation less the cost of its two cuts, which is the potential's less what the bare slabs gain in DFT. Band edges are those of the unstrained bulk crystals in HSE06, plus any spin–orbit shift from r²SCAN in VASP, lined up by the atoms' potentials in each slab's middle, and followed to the interface along any field there.", "check_against_measurements": {"summary": "The barriers were compared with published measurements on 249 pairs, whatever face was measured and with a pair's two barriers related by its measured gap, and were 0.45 eV off for electrons and 0.53 for holes (root mean square), with the largest misses on wide gaps. Their differences between two substrates under one metal beat predicting none, though for electrons only narrowly without the gaps of over 5 eV, but those between two metals on one substrate didn't: they were 0.44 eV off against 0.38, though 70% of those measured at 0.2 eV or more had the right sign. The works were compared with those of 62 pairs, mostly from liquid drops on ceramics or glass and then raised by 28% (the median by which the solid metals' calculated surface energies exceed their liquids' measured surface tensions), and were 0.76 J/m² too high on average, most of all on nitrides, SiC and diamond, and their differences were worse than predicting none (1.04 against 0.54 J/m²). The dipole is unchecked. Where two metals' barriers were calculated to differ by 0.65 eV or more, the measured difference was typically a third of that, so a ranking of metals is the calculation's, and may not hold in real contacts. The 25 electron barriers that were calculated at 0.6 eV or less, with 1.5 eV or more for holes, were 0.5 eV too low on average. About a fifth of the library was added after this comparison: most of its magnets, ordered alloys and semimetals, every crystal of over 24 atoms, and those with Pr, Nd or a noble gas. Eleven electron barriers with those metals, seven of them Cr's, were then 0.77 eV off, or 0.43 without Cr on BN, which was 2.2 eV too low. Three more were stopped unfinished.", "properties": {"electron barrier": {"bar": "missed, with an error in a change of substrate of 0.63 eV, against a bar of 0.40 and 1.31 for predicting no change", "least_change_taken_as_resolved": "0.65 eV"}, "hole barrier": {"bar": "missed, with an error in a change of substrate of 0.80 eV, against a bar of 0.40 and 1.71 for predicting no change", "least_change_taken_as_resolved": "0.8 eV"}}, "failed": {"a barrier's change between two metals on one substrate": "an error of 0.44 eV, against a bar of 0.40 and 0.38 for predicting no change", "work of separation": "an error in a change of 1.04 J/m², against a bar of 0.45 and 0.54 for predicting no change"}}, "known_limit": "Against measurements of liquid metals on crystals with a gap, this method's works of separation did worse than predicting no change. They are those of ideal, clean faces, and can be many times the measured ones, above all on diamond, SiC and nitrides. Our DFT code often warns that a k-mesh, which is shifted off Γ, lacks the crystal's symmetry. For 107 bulk crystals with that warning, the HSE06 gaps were within 0.1 eV of VASP's. Its effect on the slabs is untested.", "warnings": ["Nothing tests how far the two crystals would react in time, or whether this interface could be grown. Other faces, endings or oxygen contents can give very different values."], "caution": "Some of these results are doubtful; see the notes after them.", "substrate": {"formula": "VFeSb", "space_group": "F-43m", "lattice_lengths_A": [5.738, 5.738, 5.738], "face": "(100)", "cells_in_the_ending": 2, "outer_planes_before_relaxing": "Fe, V₂Sb₂ at 1.4 Å, Fe₂ at 2.9 Å", "on_the_relaxed_bare_face": "each element's outermost atom lies at a depth of 0.0 Å for Fe, 0.9 Å for Sb and 1.3 Å for V", "hse06_gap_eV": 1.44, "r2scan_rvv10_gap_without_spin_orbit_coupling_eV": 0.6, "spin_orbit_coupling_included": true, "bare_ionisation_energy_eV": 4.64, "bare_electron_affinity_eV": 3.2}, "film": {"formula": "TiSi2", "space_group": "Cmcm", "lattice_lengths_A": [3.522, 13.501, 3.563], "face": "(010)", "cells_in_the_ending": 1, "outer_planes_before_relaxing": "Si₂, Ti at 2.0 Å, Si at 2.6 Å", "on_the_relaxed_bare_face": "each element's outermost atom lies at a depth of 0.0 Å for Si and 2.1 Å for Ti", "note": "The lattice lengths are the unstrained crystal's, and the bare levels the strained film's.", "bare_work_function_eV": 5.27}, "fit": "5 cells of TiSi₂(010) on 4 of VFeSb(100), with [10-2] along [01-1], in 65.9 Å² and 156 atoms; the film is strained by +3.0% and +1.8% in the plane and −1.1% along its normal", "values": {"electron_barrier_eV": 0.46, "hole_barrier_eV": 0.98, "work_of_separation_J_per_m2": 3.48, "shortest_distance_across_A": 2.24, "interface_dipole_eV": 1.61}, "standard_errors": {"work_of_separation_J_per_m2": 0.16, "electron_barrier_eV": 0.06, "hole_barrier_eV": 0.06, "interface_dipole_eV": 0.85, "shortest_distance_across_A": 0.07}, "definitions": {"electron_barrier_eV": "The substrate's conduction edge less the Fermi level.", "hole_barrier_eV": "The Fermi level less the substrate's valence edge.", "work_of_separation_J_per_m2": "The energy to part the interface into two relaxed slabs, with the film still strained.", "shortest_distance_across_A": "The shortest distance between an atom of the substrate and one of the film.", "interface_dipole_eV": "How far joining raises the film's levels against the substrate's, from where a common vacuum level puts them.", "standard_errors": "Rough allowances for tied endings, a field in a slab, charge in r²SCAN's bands or a semimetal's gap on the k-mesh. They aren't statistical, and leave out the method's own error."}, "search": ["the learned potential PET-MAD, with D3's dispersion, relaxed 40 placings of 3 pairs of endings, and has a work of separation of 3.44 J/m² for this one", "VFeSb(100) is made neutral by a partly filled outer plane, and ends, before relaxing and in 2 cells of its face, in Fe, V₂Sb₂ at 1.4 Å, Fe₂ at 2.9 Å", "TiSi₂ ends, before relaxing and in one cell of its face, in Si₂, Ti at 2.0 Å, Si at 2.6 Å"], "other_endings": ["in the same DFT with TiSi₂ ending in Ti, Si at 0.6 Å, Si at 2.2 Å, Ti at 2.8 Å, which ranks 0.29 J/m² behind: electron barrier 0.59 eV, hole barrier 0.86 eV, dipole −0.10 eV and work of separation 3.17 J/m², with a bare work function of 3.69 eV for TiSi₂ and Si–Fe nearest across (its joined cell's furthest atom, of Fe, moved 0.30 Å; less sure, for states deep in a bare slab's gap)", "in the same DFT with TiSi₂ ending in Si, Ti at 0.6 Å, Si₂ at 2.6 Å, which ranks 0.47 J/m² behind: electron barrier 0.62 eV, hole barrier 0.82 eV, dipole +0.45 eV and work of separation 2.96 J/m², with a bare work function of 4.27 eV for TiSi₂ and Si–Fe nearest across (its joined cell's furthest atom, of Si, moved 0.54 Å; less sure, for states deep in a bare slab's gap)", "another pair of endings ties with the first, in this ranking or in the potential's alone, so its values could have come first"], "bonding": "shortest distance across 2.24 Å (Si–Fe, the film's atom first); contacts within 1.17 times their covalent radii and 0.7 Å of both atoms' shortest: Si–Fe 12.1 per nm² at 2.24–2.29 Å, Si–V 12.1 per nm² at 2.60–2.93 Å, Si–Sb 3.0 per nm² at 2.90–2.91 Å", "structure": {"cell_A": [[0.0, 8.115, 0.0], [-8.115, 0.0, 0.0], [0.0, 0.0, 48.0]], "symbols": "Fe V Sb V Sb Fe Fe V Sb V Sb Fe Fe V Sb V Sb Fe Fe V Sb V Sb Fe Fe V Sb V Sb Fe Fe V Sb V Sb Fe Fe V Sb V Sb Fe Fe V Sb V Sb Fe Fe V Sb V Sb Fe Fe V Sb V Sb Fe Fe V Sb V Sb Fe Fe V Sb V Sb Fe Fe V Sb V Sb Fe Fe V Sb V Sb Fe Fe V Sb V Sb Fe Fe V Sb V Sb Fe Ti Si Si Ti Si Si Ti Si Si Ti Si Si Ti Si Si Ti Si Si Ti Si Si Ti Si Si Ti Si Si Ti Si Si Ti Si Si Ti Si Si Ti Si Si Ti Si Si Ti Si Si Ti Si Si Ti Si Si Ti Si Si Ti Si Si Ti Si Si", "substrate_atoms": 96, "positions_from_the_learned_potential_A": [[-0.0, 6.09, 6.57], [-5.78, 2.03, 7.87], [-0.01, 3.74, 7.5], [-2.35, 2.03, 7.88], [-0.01, 0.32, 7.5], [-2.03, 4.06, 9.11], [-6.09, 4.06, 9.11], [-0.0, 0.0, 10.5], [-2.03, 2.03, 10.59], [-8.11, 4.06, 10.5], [-6.09, 2.03, 10.59], [-0.0, 6.09, 11.99], [0.0, 2.03, 11.99], [-6.09, 2.03, 13.42], [-0.0, 4.06, 13.42], [-2.03, 2.03, 13.42], [0.0, 0.0, 13.42], [-2.03, 4.06, 14.86], [-6.09, 4.06, 14.86], [-0.0, 0.0, 16.29], [-2.03, 2.03, 16.29], [0.0, 4.06, 16.29], [-6.09, 2.03, 16.29], [0.0, 6.09, 17.73], [0.0, 2.03, 17.73], [-6.09, 2.03, 19.16], [0.0, 4.06, 19.16], [-2.03, 2.03, 19.16], [0.0, 0.0, 19.16], [-2.03, 4.06, 20.6], [-6.09, 4.06, 20.6], [-0.0, 0.0, 22.03], [-2.03, 2.03, 22.03], [0.0, 4.06, 22.03], [-6.09, 2.03, 22.03], [0.0, 6.09, 23.46], [0.0, 2.03, 23.46], [-6.08, 2.06, 24.85], [-0.03, 4.06, 24.91], [-6.07, 6.06, 24.87], [-8.07, 8.11, 24.91], [-2.04, 4.1, 26.4], [-6.09, 4.07, 26.27], [-8.09, 8.04, 27.8], [-2.08, 2.0, 27.65], [-0.11, 4.14, 27.81], [-6.14, 2.06, 27.66], [-0.05, 2.01, 29.02], [-4.06, 2.03, 6.57], [-1.72, 6.09, 7.87], [-4.06, 7.79, 7.5], [-6.41, 6.09, 7.88], [-4.06, 4.38, 7.5], [-6.09, 0.0, 9.11], [-2.03, 0.0, 9.11], [-4.06, 4.06, 10.5], [-6.09, 6.09, 10.59], [-4.06, 0.0, 10.5], [-2.03, 6.09, 10.59], [-4.06, 2.03, 11.99], [-4.06, 6.09, 11.99], [-2.03, 6.09, 13.42], [-4.06, 0.0, 13.42], [-6.09, 6.09, 13.42], [-4.06, 4.06, 13.42], [-6.09, 0.0, 14.86], [-2.03, 0.0, 14.86], [-4.06, 4.06, 16.29], [-6.09, 6.09, 16.29], [-4.06, 0.0, 16.29], [-2.03, 6.09, 16.29], [-4.06, 2.03, 17.73], [-4.06, 6.09, 17.73], [-2.03, 6.09, 19.16], [-4.06, 0.0, 19.16], [-6.09, 6.09, 19.16], [-4.06, 4.06, 19.16], [-6.09, 0.0, 20.6], [-2.03, 0.0, 20.6], [-4.06, 4.06, 22.03], [-6.09, 6.09, 22.03], [-4.06, 0.0, 22.03], [-2.03, 6.09, 22.03], [-4.06, 2.03, 23.46], [-4.06, 6.09, 23.46], [-2.02, 6.12, 24.88], [-4.07, 8.11, 24.92], [-2.02, 2.01, 24.85], [-4.03, 4.06, 24.92], [-6.06, 8.09, 26.39], [-2.0, 8.09, 26.27], [-4.06, 3.87, 27.92], [-6.03, 6.03, 27.72], [-4.16, 0.19, 27.93], [-2.19, 6.15, 27.73], [-4.11, 6.07, 29.4], [-6.55, 6.88, 41.43], [-7.36, 4.45, 41.27], [-0.05, 6.07, 39.56], [-5.73, 5.26, 38.95], [-6.55, 6.88, 37.01], [-7.36, 4.45, 36.99], [-0.05, 6.07, 35.02], [-5.72, 5.26, 34.47], [-1.7, 5.25, 32.9], [-7.36, 4.47, 32.37], [-0.06, 6.07, 29.86], [-5.88, 5.16, 30.43], [-4.93, 3.63, 41.43], [-5.74, 1.2, 41.27], [-6.55, 2.82, 39.56], [-4.11, 2.01, 38.95], [-4.92, 3.64, 37.01], [-5.73, 1.2, 36.99], [-6.54, 2.82, 35.02], [-4.11, 2.01, 34.45], [-0.05, 2.01, 32.89], [-5.7, 1.21, 32.31], [-6.59, 2.82, 30.48], [-4.11, 2.01, 30.07], [-3.3, 0.39, 41.43], [-4.12, 6.07, 41.27], [-4.92, 7.69, 39.56], [-2.49, 6.88, 38.95], [-3.3, 0.39, 37.01], [-4.11, 6.07, 36.99], [-4.92, 7.69, 35.02], [-2.5, 6.88, 34.47], [-6.53, 6.89, 32.9], [-4.11, 6.07, 32.28], [-5.04, 7.89, 30.32], [-2.36, 6.98, 30.44], [-1.68, 5.26, 41.43], [-2.49, 2.82, 41.27], [-3.3, 4.44, 39.56], [-0.87, 3.63, 38.95], [-1.68, 5.26, 37.01], [-2.49, 2.82, 36.99], [-3.3, 4.45, 35.02], [-0.86, 3.63, 34.46], [-4.92, 3.65, 32.88], [-2.52, 2.81, 32.31], [-3.19, 4.25, 30.32], [-0.82, 3.72, 30.36], [-0.06, 2.01, 41.43], [-0.87, 7.69, 41.27], [-1.68, 1.2, 39.56], [-7.36, 0.39, 38.95], [-0.05, 2.01, 37.01], [-0.87, 7.69, 36.99], [-1.68, 1.2, 35.02], [-7.36, 0.4, 34.46], [-3.31, 0.38, 32.88], [-0.86, 7.67, 32.36], [-1.64, 1.21, 30.47], [-7.41, 0.31, 30.36]], "relaxed_positions_A": [[-0.0, 6.09, 6.57], [-5.78, 2.03, 7.87], [-0.01, 3.74, 7.5], [-2.35, 2.03, 7.88], [-0.01, 0.32, 7.5], [-2.03, 4.06, 9.11], [-6.09, 4.06, 9.11], [-0.0, 0.0, 10.5], [-2.03, 2.03, 10.59], [-8.11, 4.06, 10.5], [-6.09, 2.03, 10.59], [0.0, 6.09, 11.99], [0.0, 2.03, 11.99], [-6.09, 2.03, 13.42], [0.0, 4.06, 13.42], [-2.03, 2.03, 13.42], [0.0, 0.0, 13.42], [-2.03, 4.06, 14.86], [-6.09, 4.06, 14.86], [0.0, 0.0, 16.29], [-2.03, 2.03, 16.29], [0.0, 4.06, 16.29], [-6.09, 2.03, 16.29], [0.0, 6.09, 17.73], [0.0, 2.03, 17.73], [-6.09, 2.03, 19.16], [0.0, 4.06, 19.16], [-2.03, 2.03, 19.16], [0.0, 0.0, 19.16], [-2.03, 4.06, 20.6], [-6.09, 4.06, 20.6], [0.0, 0.0, 22.03], [-2.03, 2.03, 22.03], [0.0, 4.06, 22.03], [-6.09, 2.03, 22.03], [0.0, 6.09, 23.46], [0.0, 2.03, 23.46], [-6.09, 2.05, 24.86], [-0.04, 4.06, 24.92], [-6.08, 6.06, 24.88], [-8.09, 8.11, 24.92], [-2.06, 4.06, 26.39], [-6.1, 4.07, 26.28], [-8.07, 7.96, 27.86], [-2.0, 1.97, 27.67], [-0.09, 4.21, 27.87], [-6.16, 2.09, 27.68], [-0.03, 2.02, 29.11], [-4.06, 2.03, 6.57], [-1.72, 6.09, 7.87], [-4.06, 7.79, 7.5], [-6.41, 6.09, 7.88], [-4.06, 4.38, 7.5], [-6.09, 0.0, 9.11], [-2.03, 0.0, 9.11], [-4.06, 4.06, 10.5], [-6.09, 6.09, 10.59], [-4.06, 0.0, 10.5], [-2.03, 6.09, 10.59], [-4.06, 2.03, 11.99], [-4.06, 6.09, 11.99], [-2.03, 6.09, 13.42], [-4.06, 0.0, 13.42], [-6.09, 6.09, 13.42], [-4.06, 4.06, 13.42], [-6.09, 0.0, 14.86], [-2.03, 0.0, 14.86], [-4.06, 4.06, 16.29], [-6.09, 6.09, 16.29], [-4.06, 0.0, 16.29], [-2.03, 6.09, 16.29], [-4.06, 2.03, 17.73], [-4.06, 6.09, 17.73], [-2.03, 6.09, 19.16], [-4.06, 0.0, 19.16], [-6.09, 6.09, 19.16], [-4.06, 4.06, 19.16], [-6.09, 0.0, 20.6], [-2.03, 0.0, 20.6], [-4.06, 4.06, 22.03], [-6.09, 6.09, 22.03], [-4.06, 0.0, 22.03], [-2.03, 6.09, 22.03], [-4.06, 2.03, 23.46], [-4.06, 6.09, 23.46], [-2.04, 6.11, 24.88], [-4.08, 8.12, 24.92], [-2.03, 2.01, 24.86], [-4.05, 4.06, 24.92], [-6.07, 8.12, 26.39], [-2.03, 8.1, 26.28], [-3.99, 3.83, 27.93], [-6.02, 6.03, 27.72], [-4.18, 0.23, 27.93], [-2.15, 6.14, 27.72], [-4.08, 6.08, 29.37], [-6.53, 6.89, 41.5], [-7.34, 4.45, 41.35], [-0.03, 6.08, 39.63], [-5.71, 5.26, 39.03], [-6.53, 6.89, 37.08], [-7.34, 4.45, 37.07], [-0.03, 6.08, 35.1], [-5.7, 5.28, 34.55], [-1.67, 5.26, 32.96], [-7.34, 4.47, 32.47], [-0.03, 6.08, 30.11], [-5.83, 5.18, 30.49], [-4.91, 3.64, 41.5], [-5.72, 1.21, 41.35], [-6.53, 2.83, 39.63], [-4.09, 2.02, 39.03], [-4.9, 3.64, 37.08], [-5.71, 1.21, 37.07], [-6.52, 2.83, 35.1], [-4.09, 2.02, 34.57], [-0.03, 2.02, 32.93], [-5.69, 1.21, 32.39], [-6.56, 2.85, 30.55], [-4.09, 2.02, 30.18], [-3.28, 0.4, 41.5], [-4.1, 6.08, 41.35], [-4.9, 7.7, 39.63], [-2.47, 6.89, 39.03], [-3.28, 0.4, 37.08], [-4.09, 6.08, 37.07], [-4.9, 7.7, 35.1], [-2.48, 6.88, 34.55], [-6.51, 6.89, 32.96], [-4.09, 6.08, 32.35], [-4.98, 7.87, 30.36], [-2.35, 6.98, 30.49], [-1.66, 5.26, 41.5], [-2.47, 2.83, 41.35], [-3.28, 4.45, 39.63], [-0.84, 3.64, 39.03], [-1.66, 5.27, 37.08], [-2.47, 2.83, 37.07], [-3.28, 4.45, 35.1], [-0.85, 3.64, 34.54], [-4.9, 3.65, 32.97], [-2.48, 2.83, 32.39], [-3.2, 4.28, 30.37], [-0.79, 3.73, 30.42], [-0.04, 2.02, 41.5], [-0.85, 7.7, 41.35], [-1.66, 1.21, 39.63], [-7.34, 0.4, 39.03], [-0.03, 2.02, 37.08], [-0.84, 7.7, 37.07], [-1.65, 1.21, 35.1], [-7.33, 0.4, 34.54], [-3.28, 0.39, 32.97], [-0.84, 7.68, 32.47], [-1.61, 1.2, 30.55], [-7.39, 0.32, 30.42]], "largest_force_eV_per_A": 0.063}, "notes_on_the_results": {"warnings": ["The slab of VFeSb carries a field, by which its levels are put 0.13 eV lower at the interface than in its middle. The values are less sure for that.", "Alone, the slab of VFeSb has states deep in its gap, as a face that isn't fully reconstructed does. Its bare levels, the dipole and the work may therefore be far from a real surface's, and so may the line-up where the crystals hardly bond."]}, "run_times": ["structure search with the learned potential PET-MAD and D3 (156 atoms): 246 s on 16 vCPUs (AMD EPYC).", "r²SCAN+rVV10 potentials and edges of a bulk crystal in our DFT code (3 atoms): 7 s on 16 vCPUs (Intel Xeon).", "HSE06 band edges of a bulk crystal in our DFT code (3 atoms): 13 s on 16 vCPUs (AMD EPYC).", "r²SCAN+rVV10 relaxation of a slab in our DFT code, 7 runs (60 to 156 atoms): 35 to 717 s each on 16 vCPUs (AMD EPYC, Intel Xeon).", "r²SCAN+rVV10 single point of a slab in our DFT code, 7 runs (60 to 156 atoms): 44 to 658 s each on 16 vCPUs (AMD EPYC, Intel Xeon)."]}